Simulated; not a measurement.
{"material": "Fd-3m Si(110) on F-43m GaAs(110)", "family": "junctions of semiconductors and insulators", "design": {"substrate": "GaAs", "film": "Si", "fit": 1}, "method": "One abrupt interface between two stoichiometric slabs in vacuum, at 0 K, with the film strained to the substrate. Indices are on the axes of each space group's standard setting. Each crystal was relaxed beforehand in r²SCAN+rVV10 in VASP. The learned potential PET-MAD ranked its faces and endings, and with D3 chose the arrangement, and but for magnetic metals and some other magnets set the film's thinning and inner displacements and each slab's far face, which DFT holds as they are. r²SCAN+rVV10 in our DFT code (PAW, 480 eV, dipole correction) relaxed up to 6 Å on each side of the interface, and the same atoms of each slab alone, for up to three pairs of endings. The values are those of the pair with the highest work of separation less the cost of its two cuts, which is the potential's less what the bare slabs gain in DFT. Band edges are those of the unstrained bulk crystals in HSE06, plus any spin–orbit shift from r²SCAN in VASP, lined up by the atoms' potentials in each slab's middle, and followed to the interface along any field there.", "check_against_measurements": {"summary": "The valence offsets were compared with published measurements on 103 pairs, whatever face was measured, and the conduction offsets on 40, many of them derived from measured gaps. They were 0.91 and 0.93 eV off (root mean square). Half of the valence offsets were within 0.38 eV, but 19 missed by over 1 eV, and the worst by 3.9 eV. Sorted afterwards, those with a face that is said to be made neutral by a partly filled plane, or with a warning of a field, did no better than predicting no change, and those with a gap of over 6 eV were about 1.2 eV off. The work and the dipole are unchecked. About a fifth of the library was added after this comparison: most of its magnets, ordered alloys and semimetals, every crystal of over 24 atoms, and those with Pr, Nd or a noble gas.", "properties": {"valence offset": {"bar": "missed, with a mean error in a change of 0.92 eV, against a bar of 0.35 and 1.76 for predicting no change", "least_change_taken_as_resolved": "0.95 eV"}, "conduction offset": {"bar": "missed, with a mean error in a change of 0.70 eV, against a bar of 0.35 and 1.42 for predicting no change", "least_change_taken_as_resolved": "0.95 eV"}}}, "known_limit": "Our DFT code often warns that a k-mesh, which is shifted off Γ, lacks the crystal's symmetry. For 107 bulk crystals with that warning, the HSE06 gaps were within 0.1 eV of VASP's. Its effect on the slabs is untested.", "warnings": ["Nothing tests how far the two crystals would react in time, or whether this interface could be grown. Other faces, endings or oxygen contents can give very different values."], "substrate": {"formula": "GaAs", "space_group": "F-43m", "lattice_lengths_A": [5.65, 5.65, 5.65], "face": "(110)", "cells_in_the_ending": 1, "outer_planes_before_relaxing": "GaAs, GaAs at 2.0 Å", "on_the_relaxed_bare_face": "each element's outermost atom lies at a depth of 0.0 Å for As and 0.7 Å for Ga", "hse06_gap_eV": 1.31, "r2scan_rvv10_gap_without_spin_orbit_coupling_eV": 1.02, "spin_orbit_coupling_included": true, "bare_ionisation_energy_eV": 5.17, "bare_electron_affinity_eV": 3.87}, "film": {"formula": "Si", "space_group": "Fd-3m", "lattice_lengths_A": [5.431, 5.431, 5.431], "face": "(110)", "cells_in_the_ending": 1, "outer_planes_before_relaxing": "Si₂, Si₂ at 1.9 Å", "note": "The lattice lengths are the unstrained crystal's, and the bare levels the strained film's.", "hse06_gap_eV": 1.12, "r2scan_rvv10_gap_without_spin_orbit_coupling_eV": 0.72, "spin_orbit_coupling_included": false, "bare_ionisation_energy_eV": 5.78, "bare_electron_affinity_eV": 4.66}, "fit": "1 cell of Si(110) on 1 of GaAs(110), with [1-10] along [1-10], in 22.6 Å² and 50 atoms; the film is strained by +4.0% and +4.0% in the plane and −1.8% along its normal", "values": {"valence_offset_eV": -0.33, "conduction_offset_eV": -0.52, "work_of_separation_J_per_m2": 2.4, "shortest_distance_across_A": 2.39, "interface_dipole_eV": 0.27, "alignment": "staggered (type II), with the lower conduction edge in Si and the higher valence edge in GaAs"}, "standard_errors": {}, "definitions": {"valence_offset_eV": "The film's valence edge less the substrate's.", "conduction_offset_eV": "The film's conduction edge less the substrate's.", "work_of_separation_J_per_m2": "The energy to part the interface into two relaxed slabs, with the film still strained.", "shortest_distance_across_A": "The shortest distance between an atom of the substrate and one of the film.", "interface_dipole_eV": "How far joining raises the film's levels against the substrate's, from where a common vacuum level puts them."}, "search": ["the learned potential PET-MAD, with D3's dispersion, relaxed 32 placings, and has a work of separation of 2.44 J/m² for this one", "GaAs ends, before relaxing and in one cell of its face, in GaAs, GaAs at 2.0 Å", "Si ends, before relaxing and in one cell of its face, in Si₂, Si₂ at 1.9 Å", "the far face of Si, away from the interface, is capped with hydrogen, which the count of atoms includes"], "other_endings": [], "bonding": "shortest distance across 2.39 Å (Si–As, the film's atom first); contacts within 1.17 times their covalent radii and 0.7 Å of both atoms' shortest: Si–As 4.4 per nm² at 2.39 Å, Si–Ga 4.4 per nm² at 2.41 Å", "structure": {"cell_A": [[3.995, 0.0, 0.0], [0.0, 5.65, 0.0], [0.0, 0.0, 60.48]], "symbols": "Ga As Ga As Ga As Ga As Ga As Ga As Ga As Ga As Ga As Ga As Ga As Ga As Si Si Si Si Si Si Si Si Si Si Si Si Si Si Si Si Si Si Si Si Si Si Si Si H H", "substrate_atoms": 24, "positions_from_the_learned_potential_A": [[1.99, 2.42, 7.87], [3.99, 1.23, 7.2], [3.99, 0.01, 9.36], [1.99, 4.25, 9.46], [2.0, 2.81, 11.45], [3.99, 1.39, 11.42], [0.0, 0.0, 13.44], [2.0, 4.24, 13.44], [2.0, 2.82, 15.43], [0.0, 1.41, 15.43], [0.0, 0.0, 17.43], [2.0, 4.24, 17.43], [2.0, 2.82, 19.43], [0.0, 1.41, 19.43], [0.0, 0.0, 21.43], [2.0, 4.24, 21.43], [2.0, 2.82, 23.42], [0.0, 1.41, 23.42], [0.0, 5.65, 25.41], [2.0, 4.24, 25.42], [2.0, 2.82, 27.41], [0.0, 1.4, 27.41], [0.01, 0.09, 29.46], [2.0, 4.27, 29.41], [2.0, 4.43, 52.0], [0.0, 0.09, 52.0], [3.99, 1.58, 50.17], [1.99, 2.94, 50.17], [1.99, 4.4, 48.29], [3.99, 0.12, 48.3], [3.98, 1.57, 46.41], [1.99, 2.95, 46.41], [1.98, 4.39, 44.53], [3.98, 0.12, 44.53], [3.98, 1.57, 42.64], [1.99, 2.95, 42.64], [1.98, 4.39, 40.76], [3.98, 0.12, 40.76], [3.98, 1.57, 38.87], [1.99, 2.95, 38.87], [1.98, 4.39, 36.99], [3.98, 0.12, 36.99], [3.99, 1.57, 35.11], [1.99, 2.95, 35.1], [1.99, 4.41, 33.22], [3.99, 0.13, 33.23], [0.0, 1.57, 31.35], [2.0, 2.92, 31.38], [2.0, 3.65, 53.28], [0.0, 0.87, 53.28]], "relaxed_positions_A": [[1.99, 2.42, 7.87], [3.99, 1.23, 7.2], [3.99, 0.01, 9.36], [1.99, 4.25, 9.46], [2.0, 2.81, 11.45], [3.99, 1.39, 11.42], [0.0, 0.0, 13.44], [2.0, 4.24, 13.44], [2.0, 2.82, 15.43], [0.0, 1.41, 15.43], [0.0, 0.0, 17.43], [2.0, 4.24, 17.43], [2.0, 2.82, 19.43], [0.0, 1.41, 19.43], [0.0, 0.0, 21.43], [2.0, 4.24, 21.43], [2.0, 2.82, 23.42], [0.0, 1.41, 23.42], [0.0, 5.65, 25.41], [2.0, 4.24, 25.42], [2.0, 2.81, 27.41], [0.0, 1.4, 27.41], [0.0, 0.08, 29.47], [2.0, 4.27, 29.41], [2.01, 4.44, 52.03], [0.01, 0.1, 52.03], [4.0, 1.59, 50.21], [2.0, 2.95, 50.21], [2.0, 4.4, 48.33], [4.0, 0.13, 48.33], [3.99, 1.57, 46.45], [1.99, 2.95, 46.45], [1.99, 4.4, 44.56], [3.99, 0.13, 44.56], [3.99, 1.57, 42.68], [1.99, 2.95, 42.68], [1.99, 4.4, 40.79], [3.99, 0.13, 40.79], [3.99, 1.57, 38.91], [1.99, 2.95, 38.91], [1.99, 4.4, 37.02], [3.99, 0.13, 37.02], [3.99, 1.57, 35.14], [1.99, 2.96, 35.12], [1.99, 4.41, 33.23], [3.99, 0.13, 33.25], [-0.0, 1.57, 31.37], [2.0, 2.92, 31.38], [2.01, 3.66, 53.31], [0.01, 0.88, 53.31]], "largest_force_eV_per_A": 0.012}, "run_times": ["structure search with the learned potential PET-MAD and D3 (50 atoms): 128 s on 16 vCPUs (AMD EPYC).", "r²SCAN+rVV10 potentials and edges of a bulk crystal in our DFT code, 2 runs (2 atoms): 5 to 9 s each on 16 vCPUs (Intel Xeon).", "HSE06 band edges of a bulk crystal in our DFT code, 2 runs (2 atoms): 6 to 11 s each on 16 vCPUs (Intel Xeon).", "r²SCAN+rVV10 relaxation of a slab in our DFT code, 3 runs (24 to 50 atoms): 28 to 96 s each on 16 vCPUs (AMD EPYC, Intel Xeon).", "r²SCAN+rVV10 single point of a slab in our DFT code, 3 runs (24 to 50 atoms): 7 to 31 s each on 16 vCPUs (AMD EPYC)."]}